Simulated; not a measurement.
{"series": "Competing phases: perovskite ATiO₃ with 1 A vacancy and 1 O vacancy in 8 formula units, in the lowest arrangement found, stress-free", "what_changes": "A", "about": "These values are gathered from the members' own records, and the series may have further members that aren't given here. A pair of members is compared in the methods that have both. The methods disagree on it if two put it in opposite orders, each by more than any stated margin, and it's otherwise too close to tell if one is within that margin. Signs are counted likewise. A percentage is null where the mean size is within the margin. Agreement between methods doesn't show that they're right.", "quantities": [{"quantity": "its energy over the compounds into which it could split, in meV per formula unit", "methods_and_checks": ["DFT in VASP at 0 K, in small ordered cells, from structures that the learned potential PET-MAD proposed. Each functional has its own relaxations, but for HSE06, which is on the r²SCAN+rVV10 structures. For such cells it has no check against measurements. A doped cell is one arrangement in one shape of cell, either of which can decide the sign of a change."], "members": [{"member": "Ba", "r²SCAN+rVV10": 404.5, "PBEsol": 330.3, "LDA": 370.6, "HSE06": 331.6}, {"member": "Ca", "r²SCAN+rVV10": 317.6, "PBEsol": 260.7, "LDA": 300.4, "HSE06": 256.6}, {"member": "Sr", "r²SCAN+rVV10": 336.4, "PBEsol": 270.7, "LDA": 304.2, "HSE06": 281.3}], "agreement": {"margin": 1.5, "all methods": {"on_each_member's_sign": {"agree": 3, "disagree": 0}, "on_each_pair's_order": {"agree": 3, "disagree": 0}}, "PBEsol against r²SCAN+rVV10": {"on_each_member's_sign": {"agree": 3, "disagree": 0}, "on_each_pair's_order": {"agree": 3, "disagree": 0}, "mean_difference": -65.6, "mean_absolute_difference_as_percent_of_the_mean_size": 18.6, "mean_absolute_difference_in_changes_between_members_as_percent_of_their_mean_size": 19.9}, "LDA against r²SCAN+rVV10": {"on_each_member's_sign": {"agree": 3, "disagree": 0}, "on_each_pair's_order": {"agree": 3, "disagree": 0}, "mean_difference": -27.8, "mean_absolute_difference_as_percent_of_the_mean_size": 7.9, "mean_absolute_difference_in_changes_between_members_as_percent_of_their_mean_size": 19.2}, "HSE06 against r²SCAN+rVV10": {"on_each_member's_sign": {"agree": 3, "disagree": 0}, "on_each_pair's_order": {"agree": 3, "disagree": 0}, "mean_difference": -63.0, "mean_absolute_difference_as_percent_of_the_mean_size": 17.9, "mean_absolute_difference_in_changes_between_members_as_percent_of_their_mean_size": 20.5}}}]}